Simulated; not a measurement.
{"formula": "Sr3Lu4O9", "space_group": "R3", "property": "surface energy and band edges", "of": {"face": "(0 1 -1 2)", "terminations": ["Sr, with O at 0.19 Å, O at 0.77 Å, Sr at 0.96 Å and LuO at 1.63 Å beneath it as cut", "O, with Sr at 0.23 Å, LuO at 0.86 Å and LuO at 1.43 Å beneath it as cut"]}, "method": {"name": "r²SCAN on a slab", "program": "dft"}, "notes": ["The cut breaks 11.5 Sr–O (2.49 to 2.89 Å) and 5.7 Lu–O (2.16 to 2.18 Å) bonds per nm², for the two new faces together.", "The slab's two sides differ, so its energy and stress are their means, and any pair of numbers is in the order of the terminations.", "The slab is bare and stoichiometric. A learned potential (PET-OMat) chose its cut.", "The remaining notes are on the crystal's structure and ground state.", "The gap in r²SCAN is typically 20 to 30% too narrow, by our tests."], "caution": "Some of these results are doubtful; see the notes after them.", "structure": {"cell": {"a": 5.862, "c": 24.71}, "sites": [["Sr", "3a", 0, 0, 0], ["Sr", "3a", 0, 0, 0.1704], ["Sr", "3a", 0, 0, 0.568], ["Lu", "3a", 0, 0, 0.3047], ["Lu", "3a", 0, 0, 0.4296], ["Lu", "3a", 0, 0, 0.743], ["Lu", "3a", 0, 0, 0.8685], ["O", "9b", 0.0218, 0.6133, 0.0351], ["O", "9b", 0.0821, 0.3449, 0.4775], ["O", "9b", 0.0875, 0.7491, 0.9188]], "relaxed_in": "r²SCAN", "starting_structure": "a guess, made by putting other elements into another crystal's structure, and relaxing or resizing it with learned potentials", "slab": {"atoms": 80, "thickness_A": 23.5, "surface_cell": {"a": 5.86, "b": 8.9, "gamma": 90.0}}}, "values": {"mean_surface_energy_J_per_m2": null, "ionisation_energy_eV": null, "electron_affinity_eV": null}, "ground_state": {"method": "r²SCAN", "program": "dft", "energy_above_hull_meV_per_atom": 53, "magnetic_order": "none"}, "notes_on_the_results": {"notes": ["As cut, the slab has an electric field inside, from a polar cut or from charge that passes between its sides, and it wasn't relaxed. Another termination of this face needn't have one. Such a field tilts a slab's levels, and makes its energy depend on its thickness. So its figures are unreliable, and none is given as a value."], "on_the_method": {"known_error": "None applies, since it gives no value."}}, "run_times": {"this_property": ["The learned potential PET-OMat, first guess at the structure, which DFT may not use (16 atoms): 7 s on 4 vCPUs (AMD EPYC).", "The learned potential PET-OMat, screening and relaxations of candidate slabs, 6 runs (at most 128 atoms): from 1.8 min (1 face) to 12 min (15 faces) on 16 vCPUs (AMD EPYC), summing to 28 min.", "r²SCAN single point, 26 runs: from 22 s (48 atoms, 16 k-points, cell with vacuum) to 15 min (128 atoms, 30 k-points, cell with vacuum) on 16 vCPUs, summing to 1.7 h.", "r²SCAN single point, 7 runs (16 atoms): from 25 s (48 k-points) to 68 s (135 k-points) on 4 vCPUs (AMD EPYC), summing to 4.2 min.", "r²SCAN relaxation in a fixed cell, 3 runs (cell with vacuum): from 41 s (48 atoms, 6 k-points, 7 steps) to 4.9 min (80 atoms, 28 k-points, 4 steps) on 16 vCPUs (AMD EPYC), summing to 10 min.", "r²SCAN single point with band energies (80 atoms, 60 k-points, bands at 22 k-points, cell with vacuum): 9.8 min on 16 vCPUs (AMD EPYC).", "r²SCAN single point with band energies, 2 runs (16 atoms, bands at 1 k-point): 10 s (25 k-points) and 11 s (32 k-points) on 4 vCPUs (AMD EPYC).", "HSE06 single point, 2 runs: 17 s (16 atoms, 25 k-points) and 3.2 min (48 atoms, 8 k-points, cell with vacuum) on 16 vCPUs (AMD EPYC).", "Together these used 41 vCPU-hours.", "These runs were for 10 cuts of its faces together."]}}